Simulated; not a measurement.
{"material": "P3₁21 GeO₂(10-10) on C2/c Nb₂O₅(100)", "family": "junctions of semiconductors and insulators", "design": {"substrate": "Nb2O5", "film": "GeO2 P3_121", "fit": 1}, "method": "One abrupt interface between two stoichiometric slabs in vacuum, at 0 K, with the film strained to the substrate. Indices are on the axes of each space group's standard setting. Each crystal was relaxed beforehand in r²SCAN+rVV10 in VASP. The learned potential PET-MAD ranked its faces and endings, and with D3 chose the arrangement, and but for magnetic metals and some other magnets set the film's thinning and inner displacements and each slab's far face, which DFT holds as they are. r²SCAN+rVV10 in our DFT code (PAW, 480 eV, dipole correction) relaxed up to 6 Å on each side of the interface, and the same atoms of each slab alone, for up to three pairs of endings. The values are those of the pair with the highest work of separation less the cost of its two cuts, which is the potential's less what the bare slabs gain in DFT. Band edges are those of the unstrained bulk crystals in HSE06, plus any spin–orbit shift from r²SCAN in VASP, lined up by the atoms' potentials in each slab's middle, and followed to the interface along any field there.", "check_against_measurements": {"summary": "The valence offsets were compared with published measurements on 103 pairs, whatever face was measured, and the conduction offsets on 40, many of them derived from measured gaps. They were 0.91 and 0.93 eV off (root mean square). Half of the valence offsets were within 0.38 eV, but 19 missed by over 1 eV, and the worst by 3.9 eV. Sorted afterwards, those with a face that is said to be made neutral by a partly filled plane, or with a warning of a field, did no better than predicting no change, and those with a gap of over 6 eV were about 1.2 eV off. The work and the dipole are unchecked. About a fifth of the library was added after this comparison: most of its magnets, ordered alloys and semimetals, every crystal of over 24 atoms, and those with Pr, Nd or a noble gas.", "properties": {"valence offset": {"bar": "missed, with a mean error in a change of 0.92 eV, against a bar of 0.35 and 1.76 for predicting no change", "least_change_taken_as_resolved": "0.95 eV"}, "conduction offset": {"bar": "missed, with a mean error in a change of 0.70 eV, against a bar of 0.35 and 1.42 for predicting no change", "least_change_taken_as_resolved": "0.95 eV"}}}, "known_limit": "Our DFT code often warns that a k-mesh, which is shifted off Γ, lacks the crystal's symmetry. For 107 bulk crystals with that warning, the HSE06 gaps were within 0.1 eV of VASP's. Its effect on the slabs is untested.", "warnings": ["Nothing tests how far the two crystals would react in time, or whether this interface could be grown. Other faces, endings or oxygen contents can give very different values."], "caution": "Some of these results are doubtful; see the notes after them.", "substrate": {"formula": "Nb2O5", "space_group": "C2/c", "lattice_lengths_A": [12.77, 4.868, 5.545], "face": "(100)", "cells_in_the_ending": 1, "outer_planes_before_relaxing": "O₂, Nb₂ at 0.8 Å, O₂ at 1.2 Å, O₂ at 2.5 Å", "on_the_relaxed_bare_face": "each element's outermost atom lies at a depth of 0.0 Å for O and 0.8 Å for Nb", "hse06_gap_eV": 4.11, "r2scan_rvv10_gap_without_spin_orbit_coupling_eV": 3.09, "spin_orbit_coupling_included": true, "bare_ionisation_energy_eV": 8.77, "bare_electron_affinity_eV": 4.67}, "film": {"formula": "GeO2", "space_group": "P3_121", "lattice_lengths_A": [4.927, 4.927, 5.651], "face": "(10-10)", "cells_in_the_ending": 1, "outer_planes_before_relaxing": "O, GeO at 0.5 Å, GeO at 1.2 Å, O at 1.6 Å", "on_the_relaxed_bare_face": "each element's outermost atom lies at a depth of 0.0 Å for O and 0.8 Å for Ge", "note": "The lattice lengths are the unstrained crystal's, and the bare levels the strained film's.", "hse06_gap_eV": 5.43, "r2scan_rvv10_gap_without_spin_orbit_coupling_eV": 4.14, "spin_orbit_coupling_included": true, "bare_ionisation_energy_eV": 8.9, "bare_electron_affinity_eV": 3.46}, "fit": "1 cell of GeO₂(10-10) on 1 of Nb₂O₅(100), with [1-210] along [010], in 27.0 Å² and 87 atoms; the film is strained by −1.2% and −1.9% in the plane and +1.6% along its normal", "values": {"valence_offset_eV": -1.18, "conduction_offset_eV": 0.15, "work_of_separation_J_per_m2": 2.55, "shortest_distance_across_A": 1.75, "interface_dipole_eV": -1.06, "alignment": "between types I and II, as the two conduction edges are nearly level"}, "standard_errors": {}, "definitions": {"valence_offset_eV": "The film's valence edge less the substrate's.", "conduction_offset_eV": "The film's conduction edge less the substrate's.", "work_of_separation_J_per_m2": "The energy to part the interface into two relaxed slabs, with the film still strained.", "shortest_distance_across_A": "The shortest distance between an atom of the substrate and one of the film.", "interface_dipole_eV": "How far joining raises the film's levels against the substrate's, from where a common vacuum level puts them."}, "search": ["the learned potential PET-MAD, with D3's dispersion, relaxed 32 placings of 2 pairs of endings, and has a work of separation of 2.44 J/m² for this one", "Nb₂O₅ ends, before relaxing and in one cell of its face, in O₂, Nb₂ at 0.8 Å, O₂ at 1.2 Å, O₂ at 2.5 Å", "GeO₂ ends, before relaxing and in one cell of its face, in O, GeO at 0.5 Å, GeO at 1.2 Å, O at 1.6 Å", "GeO₂ is chiral, and the search may have laid it in either hand"], "other_endings": ["in the same DFT with GeO₂ ending in O, Ge at 0.4 Å, O at 0.7 Å, O at 1.7 Å, which ranks 1.21 J/m² behind: valence offset −0.75 eV, conduction offset +0.58 eV, dipole +0.19 eV and work of separation 1.40 J/m², with a bare ionisation energy of 9.71 eV for GeO₂ and Ge–O nearest across (its joined cell's furthest atom, of O, moved 0.60 Å; less sure, for a rearranged bare slab)"], "bonding": "shortest distance across 1.75 Å (Ge–O, the film's atom first); contacts within 1.17 times their covalent radii and 0.7 Å of both atoms' shortest: Ge–O 3.7 per nm² at 1.75 Å, O–Nb 7.4 per nm² at 2.00–2.47 Å", "structure": {"cell_A": [[4.868, 0.0, 0.0], [0.0, 5.545, 0.0], [0.0, 0.0, 53.76]], "symbols": "O O Nb Nb O O O O O O Nb Nb O O O O Nb Nb O O O O O O Nb Nb O O O O Nb Nb O O O O O O Nb Nb O O O Ge O O O Ge Ge O O O Ge O O O Ge Ge O O O Ge O O O Ge Ge O O O Ge O O O Ge Ge O O O Ge O O O Ge Ge O O", "substrate_atoms": 42, "positions_from_the_learned_potential_A": [[0.14, 5.12, 6.59], [4.73, 2.35, 6.58], [1.08, 3.54, 7.38], [3.78, 0.77, 7.38], [2.33, 2.12, 7.37], [2.54, 4.9, 7.37], [4.35, 0.87, 9.17], [0.51, 3.64, 9.18], [2.71, 2.78, 10.51], [2.15, 0.01, 10.51], [3.68, 1.32, 10.91], [1.18, 4.09, 10.91], [4.52, 4.97, 11.72], [0.35, 2.2, 11.72], [2.79, 1.14, 12.81], [2.08, 3.91, 12.81], [3.61, 4.81, 13.63], [1.26, 2.03, 13.63], [4.59, 3.34, 14.01], [0.28, 0.57, 14.01], [1.95, 2.5, 15.35], [2.92, 5.27, 15.35], [0.28, 4.43, 16.69], [4.59, 1.66, 16.69], [1.26, 2.97, 17.07], [3.61, 0.19, 17.07], [2.08, 1.09, 17.88], [2.79, 3.86, 17.88], [0.36, 2.79, 18.98], [4.52, 0.04, 18.97], [1.16, 0.92, 19.87], [3.67, 3.69, 19.73], [2.16, 5.0, 20.18], [2.72, 2.23, 20.18], [4.41, 4.19, 21.45], [0.56, 1.33, 21.6], [2.67, 0.4, 23.03], [2.14, 3.24, 22.9], [3.6, 4.37, 23.11], [1.15, 1.71, 23.46], [4.58, 2.77, 23.92], [0.19, 5.47, 24.25], [3.82, 0.53, 47.18], [3.81, 1.3, 45.75], [2.79, 2.62, 45.29], [4.85, 0.9, 44.39], [0.56, 3.64, 43.93], [2.23, 3.17, 43.73], [4.67, 5.08, 43.3], [2.98, 4.66, 43.21], [2.45, 1.89, 42.56], [0.38, 0.01, 41.74], [1.37, 1.39, 41.29], [0.33, 2.74, 40.92], [2.38, 0.89, 39.97], [2.91, 3.68, 39.59], [4.57, 3.21, 39.37], [2.14, 5.08, 38.88], [0.48, 4.61, 38.67], [4.81, 1.86, 38.28], [2.76, 0.01, 37.33], [3.78, 1.37, 36.96], [2.75, 2.73, 36.59], [4.81, 0.89, 35.64], [0.48, 3.68, 35.25], [2.14, 3.21, 35.03], [4.57, 5.08, 34.55], [2.91, 4.61, 34.33], [2.37, 1.86, 33.94], [0.32, 0.01, 32.99], [1.35, 1.37, 32.62], [0.32, 2.73, 32.25], [2.38, 0.89, 31.3], [2.91, 3.68, 30.91], [4.57, 3.21, 30.69], [2.13, 5.08, 30.22], [0.47, 4.63, 30.02], [4.79, 1.87, 29.59], [2.74, 0.02, 28.66], [3.71, 1.42, 28.3], [2.72, 2.8, 27.91], [4.62, 1.04, 26.86], [0.57, 3.91, 26.77], [2.09, 3.17, 26.33], [4.59, 5.15, 25.91], [3.0, 4.46, 25.5], [1.98, 1.82, 25.26]], "relaxed_positions_A": [[0.14, 5.12, 6.59], [4.73, 2.35, 6.58], [1.08, 3.54, 7.38], [3.78, 0.77, 7.38], [2.33, 2.12, 7.37], [2.54, 4.9, 7.37], [4.35, 0.87, 9.17], [0.51, 3.64, 9.18], [2.71, 2.78, 10.51], [2.15, 0.01, 10.51], [3.68, 1.32, 10.91], [1.18, 4.09, 10.91], [4.52, 4.97, 11.72], [0.35, 2.2, 11.72], [2.79, 1.14, 12.81], [2.08, 3.91, 12.81], [3.61, 4.81, 13.63], [1.26, 2.03, 13.63], [4.59, 3.34, 14.01], [0.28, 0.57, 14.01], [1.95, 2.5, 15.35], [2.92, 5.27, 15.35], [0.28, 4.43, 16.69], [4.59, 1.66, 16.69], [1.26, 2.97, 17.07], [3.61, 0.19, 17.07], [2.08, 1.09, 17.88], [2.79, 3.86, 17.88], [0.36, 2.79, 18.98], [4.52, 0.04, 18.98], [1.16, 0.92, 19.86], [3.68, 3.69, 19.73], [2.16, 5.0, 20.19], [2.71, 2.23, 20.18], [4.43, 4.19, 21.44], [0.55, 1.32, 21.6], [2.66, 0.4, 23.01], [2.16, 3.23, 22.9], [3.6, 4.38, 23.1], [1.14, 1.71, 23.45], [4.59, 2.79, 23.94], [0.19, 5.47, 24.24], [3.8, 0.54, 47.14], [3.8, 1.31, 45.71], [2.78, 2.63, 45.25], [4.84, 0.91, 44.35], [0.55, 3.65, 43.9], [2.21, 3.18, 43.69], [4.66, 5.09, 43.27], [2.97, 4.67, 43.18], [2.44, 1.9, 42.53], [0.37, 0.02, 41.7], [1.35, 1.4, 41.26], [0.31, 2.75, 40.88], [2.36, 0.9, 39.93], [2.9, 3.69, 39.55], [4.56, 3.22, 39.33], [2.13, 5.09, 38.85], [0.46, 4.62, 38.63], [4.79, 1.87, 38.24], [2.74, 0.02, 37.29], [3.77, 1.38, 36.92], [2.74, 2.74, 36.55], [4.8, 0.9, 35.6], [0.46, 3.69, 35.21], [2.12, 3.22, 34.99], [4.56, 5.09, 34.51], [2.9, 4.62, 34.29], [2.36, 1.87, 33.91], [0.31, 0.02, 32.95], [1.34, 1.38, 32.58], [0.3, 2.74, 32.21], [2.36, 0.9, 31.26], [2.9, 3.69, 30.88], [4.56, 3.22, 30.66], [2.12, 5.09, 30.18], [0.45, 4.64, 29.99], [4.79, 1.87, 29.57], [2.73, 0.03, 28.62], [3.71, 1.43, 28.27], [2.72, 2.81, 27.89], [4.64, 1.03, 26.85], [0.56, 3.89, 26.75], [2.08, 3.16, 26.31], [4.59, 5.14, 25.9], [2.99, 4.46, 25.49], [1.99, 1.8, 25.26]], "largest_force_eV_per_A": 0.012}, "notes_on_the_results": {"warnings": ["Alone, the slab of GeO₂ has states deep in its gap, as a face that isn't fully reconstructed does. Its bare levels, the dipole and the work may therefore be far from a real surface's, and so may the line-up where the crystals hardly bond.", "Alone, the slab of GeO₂ has rearranged, moving an atom of O by 1.4 Å. Its bare levels are that slab's, and the work is measured against it."]}, "run_times": ["structure search with the learned potential PET-MAD and D3 (87 atoms): 454 s on 16 vCPUs (AMD EPYC).", "r²SCAN+rVV10 potentials and edges of a bulk crystal in our DFT code, 2 runs (9 to 14 atoms): 4 to 8 s each on 16 vCPUs (AMD EPYC, Intel Xeon).", "HSE06 band edges of a bulk crystal in our DFT code, 2 runs (9 to 14 atoms): 9 to 19 s each on 16 vCPUs (AMD EPYC, Intel Xeon).", "r²SCAN+rVV10 relaxation of a slab in our DFT code, 5 runs (42 to 87 atoms): 38 to 323 s each on 16 vCPUs (AMD EPYC, Intel Xeon).", "r²SCAN+rVV10 single point of a slab in our DFT code, 5 runs (42 to 87 atoms): 21 to 106 s each on 16 vCPUs (AMD EPYC)."]}